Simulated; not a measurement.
{"reaction": "BCl3 + CH3OH → BCl2OCH3 + HCl", "what": "Protolysis in the gas: the CH3O of CH3OH takes the place of Cl on B, and that leaves with its H.", "about": "One reaction of two uncharged molecules in the gas. The first is a precursor for atomic layer or chemical vapour deposition, a fragment of one or the product of its earlier exchanges, and the other a co-reactant, etchant, by-product or radical that it may meet. Such reactions run where doses overlap, and are only analogues of those on a surface. The reaction was listed by rule, so the same pair may react faster in another way, and its molecules may never have been made. Each is taken as a monomer, though some, such as BH3 and many of Al's, dimerise. Formulas show which atoms are joined, and no multiple bonds.", "method": {"program": "PySCF 2.15.1, in Gaussian basis sets with density fitting. Elements beyond Kr have scalar-relativistic core potentials, and lighter ones no relativity.", "search": "The learned potential OrbMol-v2 searched each molecule's shapes, conformers and spins. It sought the path from random guesses with the bonds half made, and by drawing the free molecules together, and followed each saddle down on both sides. Isomers of one complex are taken to interconvert freely.", "structures": "The lowest few forms of each molecule and the lowest path's saddles were relaxed in ωB97X-D3(BJ), in def2-TZVP with def2-SVP on C and H. So were that path's intermediates, and the reactants' complex and the deepest one where the potential binds them by over 34 kJ/mol, in one whole spin. That functional also gave the harmonic vibrations (by finite differences), the dipoles, the Mayer bond orders and the Hirshfeld charges, whose free atoms are spherical, spin-restricted Hartree–Fock ones.", "energies": "Single points on those structures in def2-TZVPD, with no counterpoise correction. ωB97M-V is the main method, and each molecule has the spin that is lowest in it. Open shells are unrestricted, and so is a singlet saddle, pair's complex or molecule with a partly filled d shell, where ωB97X-D3(BJ) finds that lower. Those states were tested for stability only in that functional, from which the others start. The d⁰ molecules of Cr, Ru and Os were tested too, unless a doubt says otherwise, but are taken as open shells only where all four functionals prefer that by 8 kJ/mol or more, since exact exchange favours it. Other singlet molecules are restricted and untested. r²SCAN has no exact exchange, and usually puts barriers too low. Spin–orbit coupling is left out, but for the levels of free O, OH and halogen atoms, which are from separate first-order PBE0 runs in our DFT code.", "CCSD(T)": "On restricted Hartree–Fock orbitals with a frozen core, in def2-TZVPP, plus MP2's change on going to def2-QZVPP. It isn't extrapolated to a complete basis. Transition metals' outer s and p shells, and the d shells of Ga to Br and In to I, are correlated in these valence bases with no counterpoise correction, which overbinds their saddles and complexes (by up to 26 kJ/mol, or 39%, in a few tests in MP2).", "thermal_terms": "Ideal gases at 1 bar, of rigid rotors with unscaled harmonic vibrations, each in one conformer. The entropy of modes under about 100 cm⁻¹ is damped by Grimme's formula. All the methods share these terms.", "rates": "Transition-state theory from the free reactants over each saddle, with Eckart's tunnelling. That is in series with their meeting, as hard spheres 5 Å across, and with the products' parting, by detailed balance with such a meeting (or for a single product, with its falling apart at kT/h). They're forward rates, in the limit of high pressure, with any complex in a steady state. An error of 10 kJ/mol changes one eightfold at 300 °C. The shared entropies' error can be tenfold too, and isn't in the spread."}, "known_errors": ["Against measurements on small molecules, ωB97M-V missed three of our five marks. Its reaction enthalpies are off by 7 kJ/mol on average (8%) in 27 cases with no transition metal, which passed, and by 20 (24%) in 14 with one, which missed. Its 16 rates of abstraction are off threefold on average, which passed. Its 12 other rates are off twentyfold, and their changes between like cases by 106%, which missed. The worst are its only two of transition metals: Ti(NMe2)4 with NH3 is ten million times too slow, for no known reason, and Fe(CO)4 with H2, which changes spin, 20,000 times too fast. Its 20 activation energies are off by 7 kJ/mol (42%), which missed. In that order CCSD(T), which lacks that Ti case, is off by 6%, 16%, elevenfold, eightfold and 21%. Four more cases have no calculated rate. Nearly all the rates are of silanes and germanes, and none is of Mo, W, Ru, Rh or Ir, nor of an exchange between centres, a silylation, an addition to an oxo or a transfer of O.", "In 47 random cases with a rate, most of them small, a separate search from other random starts gave one over ten times higher in 1 (2%), by 300,000 times, and over ten times lower in 2.", "DFT refines only the potential's lowest saddle for a stage, unless that fails. "], "molecules": {"BCl3": {"spin": "singlet", "reacting_bonds": ["B–Cl 1.74 Å, order 1.33"], "charges_e": ["B +0.16"], "dipole_D": 0.0, "symmetry_number": 6}, "CH3OH": {"spin": "singlet", "reacting_bonds": ["H–O 0.96 Å, order 0.98"], "dipole_D": 1.78, "symmetry_number": 1}, "BCl2OCH3": {"spin": "singlet", "reacting_bonds": ["B–O 1.34 Å, order 1.47"], "charges_e": ["B +0.21"], "dipole_D": 2.48, "symmetry_number": 1}, "HCl": {"spin": "singlet", "reacting_bonds": ["H–Cl 1.28 Å, order 0.99"], "dipole_D": 1.26, "symmetry_number": 1}}, "reaction_enthalpy_at_298_K_kJ_mol": {"ωB97M-V": -69.7, "PW6B95-D3(BJ)": -67.4, "PBE0-D3(BJ)": -63.2, "r²SCAN-D4": -66.9, "CCSD(T)": -69.9, "range": "6.7 kJ/mol, 10% of their mean size", "signs": "agree"}, "of_which_zero_point_kJ_mol": -6.6, "reaction_entropy_at_298_K_J_mol_K": -8.4, "ωB97M-V_reaction_free_energy_at_1_bar_kJ_mol": {"100 °C": -66.4, "200 °C": -65.5, "300 °C": -64.6, "400 °C": -63.8}, "paths": [{"whole_spin": "singlet", "tries": 192, "path": "The lowest found. A lower one may exist.", "stages": [{"saddle_between": "the reactants' complex and the products' complex, by descents in DFT", "imaginary_mode_cm-1": "1060i", "enthalpy_over_the_free_reactants_at_298_K_kJ_mol": {"ωB97M-V": 19.1, "PW6B95-D3(BJ)": 23.7, "PBE0-D3(BJ)": 14.2, "r²SCAN-D4": 7.7, "CCSD(T)": 24.8, "range": "17.1 kJ/mol, 96% of their mean size", "signs": "agree"}, "of_which_zero_point_kJ_mol": -5.5, "entropy_at_298_K_J_mol_K": -154.8, "parting": ["B–Cl 2.31 Å, order 0.56", "H–O 1.21 Å, order 0.41"], "forming": ["B–O 1.47 Å, order 0.95", "H–Cl 1.55 Å, order 0.53"], "charge_on_the_first_reactants_atoms_e": -0.2, "structure_Å": "Cl 0.00 0.00 0.00; B 1.54 0.35 -0.77; Cl 2.87 -1.54 -0.59; Cl 2.53 1.67 -0.17; C 0.55 -0.38 -2.99; H -0.26 0.36 -2.92; H 0.90 -0.46 -4.02; H 0.21 -1.35 -2.61; O 1.68 0.09 -2.21; H 2.42 -0.81 -1.89"}], "lowest_complexes_found": [{"what": "the reactants' complex", "enthalpy_over_the_free_reactants_at_298_K_kJ_mol": {"ωB97M-V": -52.8, "PW6B95-D3(BJ)": -44.0, "PBE0-D3(BJ)": -49.3, "r²SCAN-D4": -47.7, "range": "8.8 kJ/mol, 18% of their mean size", "signs": "agree"}, "entropy_at_298_K_J_mol_K": -153.5, "parting": ["B–Cl 1.82 Å, order 1.19", "H–O 0.97 Å, order 0.91"], "forming": ["B–O 1.62 Å, order 0.69", "H–Cl 2.60 Å, order 0.02"], "charge_on_the_first_reactants_atoms_e": -0.37}]}], "rates": {"°C": [100, 200, 300, 400], "log10_rate_constant_cm3_per_molecule_and_s": {"ωB97M-V": [-16.9, -16.3, -15.8, -15.5], "PW6B95-D3(BJ)": [-17.5, -16.8, -16.2, -15.8], "PBE0-D3(BJ)": [-16.2, -15.7, -15.4, -15.1], "r²SCAN-D4": [-15.3, -15.0, -14.8, -14.6], "CCSD(T)": [-17.7, -16.9, -16.3, -15.9], "range": [2.4, 1.9, 1.5, 1.3]}, "ωB97M-V_log10_chance_per_collision": [-7.5, -7.0, -6.6, -6.2], "ωB97M-V_limited_at_300_°C_by": "a saddle", "ωB97M-V_tunnelling_factor_at_the_highest_saddle": [2.1, 1.6, 1.4, 1.3]}, "run_times": ["search over shapes, conformers and spins, with the learned potential OrbMol-v2, 4 runs (2 to 8 atoms): 10 to 26 s each on 4 vCPUs (AMD EPYC).", "ωB97X-D3(BJ) relaxations and vibrations, and single points in four functionals, in PySCF, 3 runs (2 to 6 atoms): 8 to 66 s each on 4 vCPUs (AMD EPYC).", "ωB97X-D3(BJ) relaxations and vibrations, and single points in four functionals, in PySCF (8 atoms): 98 s on 8 vCPUs (AMD EPYC).", "search for a reaction's path, with the learned potential OrbMol-v2, 2 runs (10 atoms): 235 to 305 s each on 16 vCPUs (AMD EPYC).", "ωB97X-D3(BJ) saddle search and vibrations, and single points in four functionals, in PySCF (10 atoms): 1,048 s on 8 vCPUs (AMD EPYC).", "ωB97X-D3(BJ) relaxation of a complex, its vibrations, and single points in four functionals, in PySCF (10 atoms): 259 s on 8 vCPUs (AMD EPYC).", "CCSD(T) in a triple-zeta basis, and MP2 in that and a quadruple-zeta one, in PySCF, 2 runs (8 to 10 atoms): 208 to 828 s each on 8 vCPUs (AMD EPYC).", "CCSD(T) in a triple-zeta basis, and MP2 in that and a quadruple-zeta one, in PySCF, 3 runs (2 to 6 atoms): 4 to 63 s each on 4 vCPUs (AMD EPYC)."]}